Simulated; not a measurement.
{"title": "Ca dissolved in tetragonal W₂N", "series": ["Ca in conducting nitrides, on a metal's site", "Guests in tetragonal W₂N, on the W site"], "method": "Plane-wave PAW DFT in our DFT code, in a neutral periodic cell of the ideal crystal, of fixed size, at 0 K, with no zero-point energy or spin–orbit coupling. The learned potential PET-MAD-S 1.6 proposed starting structures, and gives none of the values. r²SCAN relaxed them with quicker settings: a 2×2×2 k-mesh, a smearing of 0.2 eV, coarser grids, larger cores for a host's late metals, and plane waves that fade out around 390 eV. r²SCAN's energies are single points at those structures, on a 6×6×6 mesh (interpolated from a coarser one) with that cutoff at 510 eV and a search for lower electronic and magnetic states, and are extrapolated from a smearing of 0.1 eV to none. PBEsol, RPBE and optB86b-vdW gave single points on the coarse mesh, with spin only where r²SCAN has moments and with those structures stretched to each one's own lattice, and take r²SCAN's correction for the mesh.", "definitions": "A solution energy is that of putting one guest atom in the crystal, and is positive where that costs energy. The guest comes from face-centred cubic Ca. A removed host atom joins its own pure element (body-centred cubic W; N₂ gas), so energies for different sites aren't for one equilibrium. A relaxation volume is by how much the defect would swell the crystal at a fixed shape (which the bulk modulus also assumes), from the cell's pressure. The strain energy is roughly what that swelling would take off the solution energy, and hasn't been taken off.", "known_errors": "These solution energies haven't been checked against measurements. In tests, a final mesh 1.6 times as dense moved 9 solution energies by 0.03 eV on average (0.9% of their size, and 0.06 eV at most). Cells of twice the size moved 15 solution energies by 0.05 eV on average (1.4% of their size, and 0.19 eV at most). VASP in our DFT code's place moved 9 solution energies by 0.01 eV on average (0.3% of their size, and 0.03 eV at most).", "host": {"name": "tetragonal W₂N", "structure": "β-Mo₂N type, which is rock salt with ordered vacancies on half the nitrogen sites", "space_group": "I4_1/amd (141)", "r²SCAN lattice constants, Å": [4.288, 4.288, 7.86], "r²SCAN bulk modulus, GPa": 364, "supercell": "96 sites, at least 11.63 Å from their images", "formation energy, eV per atom": {"r²SCAN": -0.11, "PBEsol": -0.22, "RPBE": 0.06, "optB86b-vdW": -0.2}, "r²SCAN mean Bader charges, e": {"W": 0.84, "N": -1.68}}, "sites": {"on the W site": {"solution energy, eV": {"against pure W": {"r²SCAN": -0.56, "PBEsol": -0.57, "RPBE": -0.47, "optB86b-vdW": -0.71}}, "agreement": "r²SCAN, PBEsol, RPBE and optB86b-vdW put it from -0.71 to -0.47 eV, a spread of 43% of r²SCAN's value.", "in r²SCAN": {"guest's nearest atoms' distances, Å": {"N": [2.24, 2.24, 2.28]}, "guest's Bader charge, e": 1.2, "guest's Bader volume, Å³": 10.1, "guest's moment, μB": 0.0, "relaxation volume, Å³": 6.9, "those distances in the perfect crystal, Å": {"N": [2.11, 2.15, 2.15], "W": [2.72, 2.72]}, "guest's distance from the site, Å": 0.06, "largest move of a host atom, Å": 0.24, "strain energy of the fixed cell, eV": 0.05, "atoms around the guest (x y z from it, Å)": "N 0.00 2.23 -0.15; N 0.00 -2.23 -0.15; N 0.00 0.00 -2.28; W -2.35 0.00 1.75; W 2.35 0.00 1.75; W 0.00 -2.24 1.98; W 0.00 2.24 1.98; W -2.17 0.00 -2.08; W 2.17 0.00 -2.08; W 0.00 -2.11 -2.27; W 0.00 2.11 -2.27; W -2.15 2.21 -0.38; W 2.15 2.21 -0.39; W -2.15 -2.21 -0.38; W 2.15 -2.21 -0.38; N -2.13 2.12 1.73; N -2.13 -2.12 1.73; N 2.13 2.12 1.73; N 2.13 -2.12 1.73"}}}, "notes_on_the_results": {"doubts": ["In r²SCAN this ideal crystal would gain by forming vacancies at any chemical potentials, so a real one probably differs from it, and nothing is given for an equilibrium."]}, "run_times": ["r²SCAN relaxation of the perfect supercell, in our DFT code (96 atoms): 58 s on 16 vCPUs (AMD EPYC).", "r²SCAN single points at the full cutoff, on the fine mesh with a search for lower electronic states, and on the coarse mesh, in our DFT code (96 atoms): 834 s on 16 vCPUs (AMD EPYC).", "single points in PBEsol, RPBE, optB86b-vdW, in our DFT code (96 atoms): 110 s on 8 vCPUs (AMD EPYC).", "relaxations of a reference crystal or molecule in each functional, in our DFT code, 8 runs (1 to 6 atoms): 7 to 37 s each on 8 vCPUs (AMD EPYC).", "a search for single sites' forms with the learned potential PET-MAD-S 1.6, which only proposes structures (96 atoms): 98 s on 4 vCPUs (AMD EPYC).", "r²SCAN relaxations of one site, in our DFT code (96 atoms): 87 s on 8 vCPUs (AMD EPYC 9755).", "r²SCAN single points at the full cutoff, on the fine mesh with a search for lower electronic states, and on the coarse mesh, in our DFT code (96 atoms): 53 s on one H100.", "single points in PBEsol, RPBE, optB86b-vdW, in our DFT code (96 atoms): 10 s on one H100."]}